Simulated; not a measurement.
{"material": "amorphous Si₇₆La₁₈Y₆ oxide", "family": "silicate, aluminate and oxynitride glasses", "design": {"Al": 0, "Mg": 0, "Sr": 0, "La": 18, "Y": 6, "Sc": 0, "Ta": 0, "Ti": 0, "nitrogen": 0}, "nominal_atomic_percent": {"Si": 26.39, "La": 6.25, "Y": 2.08, "O": 65.28}, "method": "One small cell of this glass, which a learned potential quenched from the melt. r²SCAN in the DFT code relaxed the atoms without spin, in a cell whose volume the potential had set, and HSE06 was run on the result. A gap lies between a cell's highest filled and lowest empty levels at Γ, so tail and defect states count. The formation energy is from the elements' crystals and O₂ and N₂ molecules, with no correction. The quench is many orders of magnitude faster than any real melt's, and the glass has no hydrogen or pores, so a deposited film may be denser or lighter. This composition may crystallise or unmix when it is really melted.", "check_against_measurements": "None of these values has been checked against measurements.", "atoms_in_the_cell": {"La": 6, "O": 54, "Si": 21, "Y": 2}, "shows_crystalline_order": false, "formation_energy_ev_per_atom": -3.163, "r2scan_gap_ev": 4.696, "hse06_gap_ev": 5.902, "relaxation": {"converged": true, "steps": 7, "energy_change_ev": -0.133, "largest_force_left_ev_per_angstrom": 0.057}, "structure_from_the_learned_potential": {"cubic_cell_side_angstrom": 10.77, "positions_angstrom": {"La": [[0.179, 9.547, 5.899], [1.052, 7.469, 2.738], [5.564, 2.544, 3.691], [7.565, 9.932, 7.699], [5.887, 3.444, 7.132], [10.727, 8.68, 9.752]], "O": [[6.039, 3.251, 9.586], [2.885, 6.856, 1.501], [7.749, 1.759, 0.029], [2.04, 0.728, 6.249], [4.348, 4.863, 0.484], [10.655, 7.244, 5.936], [3.124, 4.138, 8.332], [5.092, 8.835, 4.341], [10.113, 9.425, 3.622], [2.631, 6.333, 9.692], [3.907, 0.407, 4.353], [8.99, 10.55, 1.435], [1.484, 5.88, 4.367], [6.02, 4.566, 5.062], [3.591, 9.658, 2.286], [2.042, 6.169, 7.037], [10.308, 6.93, 0.905], [2.317, 9.002, 4.483], [6.906, 1.829, 5.437], [3.993, 2.598, 5.603], [5.483, 2.651, 1.326], [1.798, 2.004, 4.064], [0.613, 3.143, 1.92], [3.35, 2.545, 10.413], [1.1, 3.822, 10.147], [7.778, 6.079, 0.226], [8.188, 4.436, 7.133], [1.621, 1.907, 8.52], [1.298, 9.997, 8.189], [7.349, 8.331, 5.801], [4.976, 7.18, 10.447], [1.209, 9.269, 1.024], [8.611, 5.301, 4.788], [9.033, 0.266, 6.146], [9.755, 6.418, 9.224], [2.048, 0.92, 1.634], [6.952, 7.465, 8.46], [5.624, 0.43, 10.094], [6.708, 6.822, 3.73], [3.754, 0.478, 8.213], [7.454, 9.312, 3.27], [4.569, 6.37, 7.971], [6.96, 1.416, 8.135], [9.526, 8.75, 7.714], [10.278, 1.759, 0.056], [9.369, 2.752, 5.304], [9.535, 4.327, 0.347], [7.097, 4.311, 2.803], [10.71, 4.73, 6.318], [3.218, 3.18, 2.258], [3.28, 10.14, 10.54], [8.558, 0.9, 3.634], [9.035, 10.457, 9.668], [4.966, 9.048, 8.673]], "Si": [[8.821, 10.167, 3.011], [4.095, 3.301, 0.861], [9.356, 6.003, 10.751], [4.395, 10.382, 9.429], [5.422, 7.464, 8.909], [1.857, 2.278, 2.481], [9.223, 4.227, 5.9], [3.708, 9.574, 3.917], [6.551, 1.707, 9.659], [0.908, 5.984, 5.845], [9.038, 0.711, 0.119], [2.294, 3.117, 9.318], [3.671, 6.358, 0.236], [7.103, 5.303, 4.091], [3.049, 5.783, 8.213], [2.156, 0.533, 7.875], [6.663, 8.341, 4.332], [8.458, 1.41, 5.18], [2.932, 1.498, 5.131], [2.504, 10.184, 1.198], [10.762, 3.252, 0.418]], "Y": [[7.119, 4.132, 0.63], [8.711, 6.789, 7.271]]}}, "structure_relaxed_by_dft": {"cubic_cell_side_angstrom": 10.77, "positions_angstrom": {"La": [[0.2, 9.554, 5.873], [1.026, 7.441, 2.77], [5.575, 2.56, 3.697], [7.598, 9.905, 7.696], [5.938, 3.41, 7.128], [0.001, 8.657, 9.767]], "O": [[6.072, 3.264, 9.593], [2.87, 6.887, 1.515], [7.758, 1.745, 0.033], [2.055, 0.717, 6.24], [4.28, 4.894, 0.468], [10.652, 7.265, 5.84], [3.063, 4.196, 8.35], [5.097, 8.816, 4.337], [10.102, 9.447, 3.636], [2.576, 6.405, 9.695], [3.912, 0.383, 4.345], [8.991, 10.538, 1.452], [1.454, 5.773, 4.368], [6.028, 4.558, 5.053], [3.606, 9.642, 2.27], [1.992, 6.22, 7.035], [10.325, 6.919, 0.892], [2.323, 8.972, 4.461], [6.92, 1.84, 5.466], [3.99, 2.59, 5.587], [5.479, 2.72, 1.335], [1.806, 1.977, 4.053], [0.606, 3.127, 1.931], [3.363, 2.566, 10.402], [1.088, 3.803, 10.163], [7.794, 6.076, 0.212], [8.149, 4.373, 7.146], [1.648, 1.916, 8.503], [1.325, 10.003, 8.184], [7.352, 8.321, 5.789], [4.948, 7.198, 10.439], [1.196, 9.284, 1.029], [8.599, 5.317, 4.843], [9.031, 0.246, 6.127], [9.772, 6.415, 9.208], [2.077, 0.921, 1.622], [6.936, 7.41, 8.436], [5.608, 0.469, 10.119], [6.724, 6.807, 3.711], [3.774, 0.474, 8.209], [7.448, 9.316, 3.278], [4.512, 6.42, 7.97], [6.971, 1.406, 8.152], [9.547, 8.734, 7.707], [10.276, 1.733, 0.074], [9.388, 2.745, 5.301], [9.544, 4.318, 0.352], [7.162, 4.288, 2.824], [10.645, 4.785, 6.394], [3.207, 3.196, 2.241], [3.267, 10.134, 10.524], [8.513, 0.916, 3.636], [9.045, 10.422, 9.686], [5.023, 9.077, 8.701]], "Si": [[8.811, 10.177, 3.03], [4.086, 3.339, 0.857], [9.372, 6.011, 10.733], [4.409, 10.395, 9.444], [5.418, 7.471, 8.904], [1.873, 2.275, 2.472], [9.202, 4.205, 5.925], [3.712, 9.548, 3.899], [6.557, 1.719, 9.668], [0.876, 5.981, 5.821], [9.03, 0.683, 0.13], [2.292, 3.132, 9.322], [3.63, 6.403, 0.238], [7.12, 5.295, 4.098], [2.992, 5.841, 8.219], [2.182, 0.531, 7.863], [6.67, 8.324, 4.325], [8.461, 1.413, 5.186], [2.947, 1.476, 5.112], [2.509, 10.171, 1.198], [10.755, 3.229, 0.433]], "Y": [[7.166, 4.139, 0.646], [8.741, 6.777, 7.228]]}}, "run_times": ["a learned potential's quench at 7 K/ps in LAMMPS, 4 melts to a run, 4 runs (398 to 400 atoms): 4,195 to 4,269 s each on 4 vCPUs (AMD EPYC).", "a learned potential's quench of 6 small cells in LAMMPS (78 atoms): 276 s on 4 vCPUs (AMD EPYC).", "r²SCAN relaxation, 6 runs (78 to 83 atoms): 32 to 57 s each on 16 vCPUs (AMD EPYC, Intel Xeon).", "r²SCAN single point, 6 runs (78 to 83 atoms): 6 to 10 s each on 16 vCPUs (AMD EPYC, Intel Xeon).", "HSE06 single point, 6 runs (78 to 83 atoms): 13 to 20 s each on 16 vCPUs (AMD EPYC, Intel Xeon)."]}